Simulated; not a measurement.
{"series": "Wet etching by ClO⁻, as an oxidant, with 3 further water molecules: Ge–SiH₃, with OH or SiH₃ on the centre", "what_changes": "the number of SiH₃ groups on the centre", "about": "These values are gathered from the members' own records, and the series may have further members that aren't given here. A pair of members is compared in the methods that have both. The methods disagree on it if two put it in opposite orders, each by more than any stated margin, and it's otherwise too close to tell if one is within that margin. Signs are counted likewise. A percentage is null where the mean size is within the margin. Agreement between methods doesn't show that they're right.", "quantities": [{"quantity": "the free-energy barrier at 25 °C, in kJ/mol, as the largest rise from the separate reactants, their complex or an intermediate", "methods_and_checks": ["Each cluster is a free molecule, whose name gives the bond that breaks after a dash, or as atoms 1 and 2 of its SMILES, and one step's rate isn't a film's etch rate. The functionals' values are def2-TZVPD single points by PySCF 2.15.1, in SMD water unless another continuum is named, on B3LYP-D4's structures, which a learned potential proposed, and with B3LYP-D4's vibrations. Any CCSD(T) is Psi4 1.11's DLPNO, with MP2's correction to the basis limit and ωB97M-V's solvation. The separate reactants are the cluster alone, and the etchant with its waters, each at 1 mol/L but for water, which is pure. Every method's barrier is along the path whose top is the lowest found by ωB97M-V, though it may start from a minimum beside that path, and every method's highest free energy is on that same path, which needn't be the lowest by the other methods. These calculations missed their check against measurements. ωB97M-V's barriers are 13 kJ/mol (17%) off on average for molecules in water, and order 49 of 53 clearly different pairs rightly, but its differences are about as far off as the measured ones are large. Against films' etch rates it's 27 kJ/mol (30%) off for Si, Ge and their compounds, and 44 (54%) too low for metals' oxides. It orders only 24 of 35 clear pairs of films rightly, and wrongly makes nitride faster than silica in dilute HF, and Ge slower than Si in H₂O₂.", "The products' complex is the lowest oxidised form that was found, which may lie further steps beyond the last saddle.", "The search sought only the transfer of the oxidant's O, and not of its Cl, which may be much faster."], "members": [{"member": "Ge(OH)₃–SiH₃", "note": "Oxidation in several steps.", "ωB97M-V": 32.3, "PBE0-D3(BJ)": 33.5, "r²SCAN-D4": 28.3, "LC-ωPBE-D3(BJ)": 41.7, "ωB97M-V in C-PCM": 21.6}, {"member": "Ge(SiH₃)(OH)₂–SiH₃", "note": "Oxidation in several steps.", "ωB97M-V": 41.7, "PBE0-D3(BJ)": 37.3, "LC-ωPBE-D3(BJ)": 63.2, "ωB97M-V in C-PCM": 33.5}, {"member": "Ge(SiH₃)₂(OH)–SiH₃", "note": "Oxidation in several steps.", "ωB97M-V": 38.8, "PBE0-D3(BJ)": 39.1, "r²SCAN-D4": 33.9, "ωB97M-V in C-PCM": 33.0}, {"member": "Ge(SiH₃)₃–SiH₃", "note": "Oxidation in several steps.", "ωB97M-V": 51.6, "PBE0-D3(BJ)": 50.6, "r²SCAN-D4": 44.3, "ωB97M-V in C-PCM": 50.1}]}, {"quantity": "the path's highest free energy above the separate reactants at 25 °C, in kJ/mol", "methods_and_checks": ["Each cluster is a free molecule, whose name gives the bond that breaks after a dash, or as atoms 1 and 2 of its SMILES, and one step's rate isn't a film's etch rate. The functionals' values are def2-TZVPD single points by PySCF 2.15.1, in SMD water unless another continuum is named, on B3LYP-D4's structures, which a learned potential proposed, and with B3LYP-D4's vibrations. Any CCSD(T) is Psi4 1.11's DLPNO, with MP2's correction to the basis limit and ωB97M-V's solvation. The separate reactants are the cluster alone, and the etchant with its waters, each at 1 mol/L but for water, which is pure. Every method's barrier is along the path whose top is the lowest found by ωB97M-V, though it may start from a minimum beside that path, and every method's highest free energy is on that same path, which needn't be the lowest by the other methods. These calculations missed their check against measurements. ωB97M-V's barriers are 13 kJ/mol (17%) off on average for molecules in water, and order 49 of 53 clearly different pairs rightly, but its differences are about as far off as the measured ones are large. Against films' etch rates it's 27 kJ/mol (30%) off for Si, Ge and their compounds, and 44 (54%) too low for metals' oxides. It orders only 24 of 35 clear pairs of films rightly, and wrongly makes nitride faster than silica in dilute HF, and Ge slower than Si in H₂O₂.", "The products' complex is the lowest oxidised form that was found, which may lie further steps beyond the last saddle.", "The search sought only the transfer of the oxidant's O, and not of its Cl, which may be much faster."], "members": [{"member": "Ge(OH)₃–SiH₃", "ωB97M-V": 32.3, "PBE0-D3(BJ)": 33.5, "r²SCAN-D4": 28.3, "LC-ωPBE-D3(BJ)": 41.7, "ωB97M-V in C-PCM": 21.6}, {"member": "Ge(SiH₃)(OH)₂–SiH₃", "ωB97M-V": 41.7, "PBE0-D3(BJ)": 37.3, "LC-ωPBE-D3(BJ)": 63.2, "ωB97M-V in C-PCM": 33.5}, {"member": "Ge(SiH₃)₂(OH)–SiH₃", "ωB97M-V": 38.8, "PBE0-D3(BJ)": 39.1, "r²SCAN-D4": 33.9, "ωB97M-V in C-PCM": 33.0}, {"member": "Ge(SiH₃)₃–SiH₃", "ωB97M-V": 51.6, "PBE0-D3(BJ)": 50.6, "r²SCAN-D4": 44.3, "ωB97M-V in C-PCM": 50.1}]}]}